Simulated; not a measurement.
{"formula": "Hf4GeC3", "space_group": "P6_3/mmc", "property": "orbital make-up of the electronic states", "method": {"name": "r²SCAN, with Löwdin's projections of the states", "program": "our DFT code", "known_error": "In our tests on 61 crystals, our DFT code and VASP agreed within 0.05 eV on a centre and 1 point on a share nine times in ten, but another choice of orbitals often changes a share by 10 to 60% of itself, and typically moves a centre by 0.1 eV, or by 0.3 for an early metal's d and 0.7 for a metal's p."}, "notes": ["Our DFT code projects the states on free atoms' orbitals, made orthogonal by Löwdin's method, and our own script averages over energy, so counts and shares are approximate.", "A shell's centre is the mean energy of the middle 80% of its filled states, over all its element's atoms, and its marks are the means around their 10% and 90% points. Its count includes its share of the bonds, so a formally empty shell has one too.", "Energies are from the Fermi level, and states are counted down to −17 eV. A shell may have gaps between its marks, so its centre is a mean and needn't be a level. Weight in a distant band can pull a mark far out, and the centre too.", "Densities of states are of both spins, and are converged to about 5%, except beside narrow peaks and in dips. Those at the Fermi level are averaged over about 0.1 eV, so beside a steep edge they take in its tail.", "The rest of the states lies in shells that aren't named, such as most elements' outer s, or in no orbital, as between the atoms. Most metals' empty p shells aren't projected on, so their neighbours' counts and shares take in part of that weight.", "These states are calculated without spin–orbit coupling, which would split Hf 5d."], "values": {"filled_shells": {"Hf 5d": {"electrons_per_atom": 2.9, "centre_eV": null, "lower_mark_eV": null, "upper_mark_eV": -1.3}, "Ge 4s": {"electrons_per_atom": 1.4, "centre_eV": -8.91, "lower_mark_eV": -10.6, "upper_mark_eV": -5.1}, "Ge 4p": {"electrons_per_atom": 2.9, "centre_eV": -3.08, "lower_mark_eV": -6.4, "upper_mark_eV": -1.3}, "C 2p": {"electrons_per_atom": 3.3, "centre_eV": -3.55, "lower_mark_eV": -5.4, "upper_mark_eV": -2.2}}, "states_at_the_fermi_level_per_eV_per_atom": 0.23, "mean_states_per_eV_per_atom_in_ranges_from_the_fermi_level": {"−1.5 to 0 eV": 0.16, "−0.3 to 0 eV": 0.18, "0 to 0.3 eV": 0.27, "0 to 1.5 eV": 0.34}, "shares_at_the_fermi_level_percent": {"Hf 5d": 71, "C 2p": 12, "Ge 4p": 12, "Ge 4s": 1, "the rest": 4}, "states_at_the_fermi_level_per_eV_per_atom_of_its_element": {"Hf 5d": 0.33, "Ge 4s": 0.015, "Ge 4p": 0.22, "C 2p": 0.077}}, "structure": {"cell": {"a": 3.306, "c": 23.977}, "sites": [["Hf", "4e", 0, 0, 0.162], ["Hf", "4f", "1/3", "2/3", 0.0539], ["Ge", "2c", "1/3", "2/3", 0.25], ["C", "2a", 0, 0, 0], ["C", "4f", "1/3", "2/3", 0.6135]], "relaxed_in": "r²SCAN", "starting_structure": "a guess, made by putting other elements into another crystal's structure, and relaxing or resizing it with learned potentials"}, "ground_state": {"method": "r²SCAN", "program": "our DFT code", "energy_above_hull_meV_per_atom": 0, "magnetic_order": "none"}, "notes_on_the_results": {"notes": ["Part of Hf 5d lies far down, among the s bands, which pull its lower mark down to −10.0 eV, and can pull its centre too, which comes out at −3.93 eV, so neither is given as a value.", "Within 1.5 eV of the Fermi level the density of states, per eV and atom and averaged over about 0.1 eV, is highest (0.46) at +1.20 eV. Within 1.5 eV of the Fermi level it is lowest (0.11) at −0.70 eV."]}, "run_times": {"this_property": ["Our DFT code, r²SCAN single point with density of states (16 atoms, 432 k-points, 1,587-point k-mesh for the density of states): 23 s on 16 vCPUs (AMD EPYC)."]}}